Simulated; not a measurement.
{"material": "F-43m AlAs(100) on Fd-3m C(100)", "family": "junctions of semiconductors and insulators", "design": {"substrate": "C", "film": "AlAs", "fit": 1}, "method": "One abrupt interface between two stoichiometric slabs in vacuum, at 0 K, with the film strained to the substrate. Indices are on the axes of each space group's standard setting. Each crystal was relaxed beforehand in r²SCAN+rVV10 in VASP. The learned potential PET-MAD ranked its faces and endings, and with D3 chose the arrangement, and but for magnetic metals and some other magnets set the film's thinning and inner displacements and each slab's far face, which DFT holds as they are. r²SCAN+rVV10 in our DFT code (PAW, 480 eV, dipole correction) relaxed up to 6 Å on each side of the interface, and the same atoms of each slab alone, for up to three pairs of endings. The values are those of the pair with the highest work of separation less the cost of its two cuts, which is the potential's. A bare slab of diamond, Si, Ge or SiC is then run again, as a single point, from parallel and opposed spins on its atoms that lack a fourth neighbour. If that lowers it by over 0.02 J/m², the joined cell is run from the same start. The bare slab is also started with 2 µB on any atom that has only two neighbours, and relaxed from that. A cell that spin lowers by over 0.005 J/m², and leaves with a force of over 0.3 eV/Å, is relaxed again with it, and each cell's lowest state counts. That is done for the first pair of endings, and for any other that trails it by less than the first's bare slabs gain plus 0.15 J/m², and their ranking then counts each joined cell's gain too. Band edges are those of the unstrained bulk crystals in HSE06, plus any spin–orbit shift, lined up by the atoms' potentials in each slab's middle, and followed to the interface along any field there. The spin–orbit shifts of AlAs are from r²SCAN in VASP.", "check_against_measurements": {"summary": "The valence offsets were compared with published measurements on 103 pairs, whatever face was measured, and the conduction offsets on 40, many of them derived from measured gaps. They were 0.91 and 0.93 eV off (root mean square). Half of the valence offsets were within 0.38 eV, but 19 missed by over 1 eV, and the worst by 3.9 eV. Sorted afterwards, those with a face that is said to be made neutral by a partly filled plane, or with a warning of a field, did no better than predicting no change, and those with a gap of over 6 eV were about 1.2 eV off. The work and the dipole are unchecked. About a fifth of the library was added after this comparison: most of its magnets, ordered alloys and semimetals, every crystal of over 24 atoms, and those with Pr, Nd or a noble gas.", "properties": {"valence offset": {"bar": "missed, with a mean error in a change of 0.92 eV, against a bar of 0.35 and 1.76 for predicting no change", "least_change_taken_as_resolved": "0.95 eV"}, "conduction offset": {"bar": "missed, with a mean error in a change of 0.70 eV, against a bar of 0.35 and 1.42 for predicting no change", "least_change_taken_as_resolved": "0.95 eV"}}}, "known_limit": "Our DFT code often warns that a k-mesh, which is shifted off Γ, lacks the crystal's symmetry. For 107 bulk crystals with that warning, the HSE06 gaps were within 0.1 eV of VASP's. Its effect on the slabs is untested.", "warnings": ["Nothing tests how far the two crystals would react in time, or whether this interface could be grown. Other faces, endings or oxygen contents can give very different values."], "caution": "Some of these results are doubtful; see the notes after them.", "substrate": {"formula": "C", "space_group": "Fd-3m", "lattice_lengths_A": [3.559, 3.559, 3.559], "face": "(100)", "cells_in_the_ending": 1, "outer_planes_before_relaxing": "C, C at 0.9 Å, C at 1.8 Å, C at 2.7 Å", "hse06_gap_eV": 5.3, "r2scan_rvv10_gap_without_spin_orbit_coupling_eV": 4.34, "spin_orbit_coupling_included": false, "bare_ionisation_energy_eV": null, "bare_electron_affinity_eV": null}, "film": {"formula": "AlAs", "space_group": "F-43m", "lattice_lengths_A": [5.667, 5.667, 5.667], "face": "(100)", "cells_in_the_ending": 2, "outer_planes_before_relaxing": "As, Al₂ at 1.4 Å, As₂ at 2.8 Å", "on_the_relaxed_bare_face": "each element's outermost atom lies at a depth of 0.0 Å for As and 1.8 Å for Al", "note": "The lattice lengths are the unstrained crystal's, and the bare levels the strained film's.", "hse06_gap_eV": 1.98, "r2scan_rvv10_gap_without_spin_orbit_coupling_eV": 1.76, "spin_orbit_coupling_included": true, "bare_ionisation_energy_eV": null, "bare_electron_affinity_eV": null}, "fit": "2 cells of AlAs(100) on 5 of C(100), with [001] along [01-3], in 31.7 Å² and 118 atoms; the film is strained by −0.7% and −0.7% in the plane and +0.7% along its normal", "values": {"valence_offset_eV": 0.19, "conduction_offset_eV": -3.14, "work_of_separation_J_per_m2": null, "shortest_distance_across_A": 1.93, "interface_dipole_eV": null, "alignment": "straddling (type I), with the lower conduction edge in AlAs and the higher valence edge in AlAs"}, "standard_errors": {}, "definitions": {"valence_offset_eV": "The film's valence edge less the substrate's.", "conduction_offset_eV": "The film's conduction edge less the substrate's.", "work_of_separation_J_per_m2": "The energy to part the interface into two relaxed slabs, with the film still strained.", "shortest_distance_across_A": "The shortest distance between an atom of the substrate and one of the film.", "interface_dipole_eV": "How far joining raises the film's levels against the substrate's, from where a common vacuum level puts them."}, "search": ["C ends, before relaxing and in one cell of its face, in C, C at 0.9 Å, C at 1.8 Å, C at 2.7 Å", "AlAs(100) is made neutral by a partly filled outer plane, and ends, before relaxing and in 2 cells of its face, in As, Al₂ at 1.4 Å, As₂ at 2.8 Å", "the far face of C, away from the interface, is capped with hydrogen, which the count of atoms includes"], "other_endings": null, "bonding": "shortest distance across 1.93 Å (As–C, the film's atom first); contacts within 1.17 times their covalent radii and 0.7 Å of both atoms' shortest: As–C 6.3 per nm² at 1.93–2.01 Å, Al–C 6.3 per nm² at 2.07–2.10 Å", "structure": {"cell_A": [[2.516, 5.033, 0.0], [-5.033, 2.516, 0.0], [0.0, 0.0, 50.4]], "symbols": "C C C C C C C C C C C C C C C C H H C C C C C C C C C C C C C C C C H H C C C C C C C C C C C C C C C C H H C C C C C C C C C C C C C C C C H H C C C C C C C C C C C C C C C C H H As Al Al As As Al Al As As Al Al As As Al Al As As Al Al As As Al Al As As Al Al As", "substrate_atoms": 90, "positions_from_the_learned_potential_A": [[-2.37, 3.78, 8.69], [-2.52, 2.52, 9.52], [-1.26, 2.52, 10.42], [-1.26, 3.77, 11.31], [-2.52, 3.77, 12.19], [-2.52, 2.52, 13.08], [-1.26, 2.52, 13.97], [-1.26, 3.77, 14.86], [-2.52, 3.77, 15.75], [-2.52, 2.52, 16.64], [-1.26, 2.52, 17.53], [-1.26, 3.77, 18.42], [-2.52, 3.74, 19.31], [-2.53, 2.49, 20.24], [-1.17, 2.53, 21.15], [-1.35, 3.78, 21.92], [-2.76, 3.78, 7.67], [-1.36, 3.77, 8.44], [-2.37, 6.29, 8.69], [-2.52, 5.03, 9.52], [-1.26, 5.03, 10.42], [-1.26, 6.29, 11.31], [-2.52, 6.29, 12.19], [-2.52, 5.03, 13.08], [-1.26, 5.03, 13.97], [-1.26, 6.29, 14.86], [-2.52, 6.29, 15.75], [-2.52, 5.03, 16.64], [-1.26, 5.03, 17.53], [-1.26, 6.28, 18.42], [-2.52, 6.28, 19.28], [-2.54, 4.98, 20.14], [-1.28, 5.03, 21.14], [-1.73, 6.28, 21.82], [-2.76, 6.29, 7.67], [-1.36, 6.29, 8.44], [0.15, 1.26, 8.69], [2.51, 5.03, 9.52], [-3.78, 2.52, 10.42], [-3.77, 3.77, 11.31], [-0.0, 1.26, 12.19], [0.0, 0.0, 13.08], [-3.77, 2.52, 13.97], [-3.77, 3.77, 14.86], [-0.0, 1.26, 15.75], [0.0, 0.0, 16.64], [-3.77, 2.52, 17.53], [-3.78, 3.77, 18.41], [0.0, 1.28, 19.28], [-0.01, 0.01, 20.1], [-3.86, 2.49, 21.06], [-4.14, 3.76, 21.89], [-0.25, 1.26, 7.67], [-3.88, 3.77, 8.44], [0.15, 3.78, 8.69], [-0.01, 2.52, 9.52], [1.26, 2.52, 10.42], [1.26, 3.77, 11.31], [-0.0, 3.77, 12.19], [-0.0, 2.52, 13.08], [1.26, 2.52, 13.97], [1.26, 3.77, 14.86], [-0.0, 3.77, 15.75], [-0.0, 2.52, 16.64], [1.26, 2.52, 17.53], [1.25, 3.78, 18.41], [0.01, 3.8, 19.32], [0.02, 2.58, 20.18], [-3.76, 5.03, 21.08], [1.74, 3.77, 21.92], [-0.25, 3.78, 7.67], [1.15, 3.77, 8.44], [-2.37, 1.26, 8.69], [-0.01, 5.03, 9.52], [1.26, 5.03, 10.42], [-1.26, 1.26, 11.31], [-0.0, 6.29, 12.19], [-0.0, 5.03, 13.08], [1.26, 5.03, 13.97], [-1.26, 1.26, 14.86], [-0.0, 6.29, 15.75], [-0.0, 5.03, 16.64], [1.26, 5.03, 17.53], [-1.26, 1.27, 18.42], [0.01, 6.28, 19.34], [0.02, 5.05, 20.27], [1.36, 5.05, 21.13], [-0.82, 1.26, 21.99], [-0.25, 6.29, 7.67], [-1.36, 1.26, 8.44], [-1.17, 6.24, 42.73], [-2.28, 1.67, 40.93], [-2.57, 5.77, 40.93], [1.35, 4.98, 39.6], [-2.43, 3.73, 39.6], [-4.32, 3.12, 38.16], [-0.53, 4.33, 38.16], [-1.18, 6.24, 36.74], [0.08, 2.46, 36.74], [-1.8, 1.84, 35.32], [-3.06, 5.61, 35.32], [1.34, 4.98, 33.89], [-2.43, 3.72, 33.89], [-4.32, 3.09, 32.46], [-0.55, 4.35, 32.46], [-1.18, 6.24, 31.04], [0.08, 2.46, 31.04], [-1.8, 1.84, 29.61], [-3.06, 5.61, 29.61], [1.36, 4.98, 28.15], [-2.45, 3.72, 28.23], [-4.27, 3.13, 26.73], [-0.6, 4.32, 26.8], [-1.13, 6.21, 25.37], [0.06, 2.51, 25.32], [-1.71, 1.59, 23.84], [-3.09, 5.91, 23.92], [-2.66, 3.69, 23.27]], "relaxed_positions_A": [[-2.37, 3.78, 8.69], [-2.52, 2.52, 9.52], [-1.26, 2.52, 10.42], [-1.26, 3.77, 11.31], [-2.52, 3.77, 12.19], [-2.52, 2.52, 13.08], [-1.26, 2.52, 13.97], [-1.26, 3.77, 14.86], [-2.52, 3.77, 15.75], [-2.52, 2.52, 16.64], [-1.26, 2.52, 17.53], [-1.25, 3.78, 18.42], [-2.52, 3.75, 19.3], [-2.52, 2.49, 20.25], [-1.19, 2.53, 21.14], [-1.35, 3.79, 21.93], [-2.76, 3.78, 7.67], [-1.36, 3.77, 8.44], [-2.37, 6.29, 8.69], [-2.52, 5.03, 9.52], [-1.26, 5.03, 10.42], [-1.26, 6.29, 11.31], [-2.52, 6.29, 12.19], [-2.52, 5.03, 13.08], [-1.26, 5.03, 13.97], [-1.26, 6.29, 14.86], [-2.52, 6.29, 15.75], [-2.52, 5.03, 16.64], [-1.26, 5.03, 17.53], [-1.25, 6.28, 18.42], [-2.53, 6.28, 19.28], [-2.54, 4.98, 20.16], [-1.29, 5.03, 21.11], [-1.72, 6.29, 21.8], [-2.76, 6.29, 7.67], [-1.36, 6.29, 8.44], [0.15, 1.26, 8.69], [2.51, 5.03, 9.52], [-3.78, 2.52, 10.42], [-3.77, 3.77, 11.31], [-0.0, 1.26, 12.19], [0.0, 0.0, 13.08], [-3.77, 2.52, 13.97], [-3.77, 3.77, 14.86], [0.0, 1.26, 15.75], [0.0, 0.0, 16.64], [-3.77, 2.52, 17.53], [-3.77, 3.77, 18.41], [0.0, 1.28, 19.28], [-0.02, 0.01, 20.12], [-3.86, 2.51, 21.06], [-4.14, 3.76, 21.89], [-0.25, 1.26, 7.67], [-3.88, 3.77, 8.44], [0.15, 3.78, 8.69], [-0.01, 2.52, 9.52], [1.26, 2.52, 10.42], [1.26, 3.77, 11.31], [-0.0, 3.77, 12.19], [0.0, 2.52, 13.08], [1.26, 2.52, 13.97], [1.26, 3.77, 14.86], [0.0, 3.77, 15.75], [0.0, 2.52, 16.64], [1.26, 2.52, 17.53], [1.25, 3.78, 18.41], [0.01, 3.8, 19.32], [0.02, 2.57, 20.19], [-3.77, 5.03, 21.09], [1.72, 3.77, 21.95], [-0.25, 3.78, 7.67], [1.15, 3.77, 8.44], [-2.37, 1.26, 8.69], [-0.01, 5.03, 9.52], [1.26, 5.03, 10.42], [-1.26, 1.26, 11.31], [-0.0, 6.29, 12.19], [0.0, 5.03, 13.08], [1.26, 5.03, 13.97], [-1.26, 1.26, 14.86], [0.0, 6.29, 15.75], [0.0, 5.03, 16.64], [1.26, 5.03, 17.53], [-1.26, 1.27, 18.42], [0.01, 6.29, 19.35], [0.02, 5.05, 20.27], [1.35, 5.05, 21.15], [-0.83, 1.26, 22.0], [-0.25, 6.29, 7.67], [-1.36, 1.26, 8.44], [-1.25, 6.24, 42.79], [-2.37, 1.68, 40.99], [-2.65, 5.78, 40.99], [1.26, 4.98, 39.66], [-2.52, 3.73, 39.66], [-4.41, 3.12, 38.22], [-0.62, 4.33, 38.22], [-1.26, 6.24, 36.8], [-0.0, 2.47, 36.8], [-1.89, 1.84, 35.38], [-3.15, 5.61, 35.38], [1.26, 4.98, 33.95], [-2.52, 3.73, 33.95], [-4.4, 3.1, 32.52], [-0.63, 4.35, 32.52], [-1.26, 6.24, 31.1], [-0.0, 2.47, 31.1], [-1.89, 1.84, 29.67], [-3.15, 5.61, 29.67], [1.27, 4.99, 28.2], [-2.54, 3.72, 28.29], [-4.34, 3.11, 26.78], [-0.7, 4.34, 26.85], [-1.21, 6.21, 25.37], [-0.03, 2.5, 25.41], [-1.73, 1.57, 23.87], [-3.24, 5.9, 23.98], [-2.71, 3.68, 23.3]], "largest_force_eV_per_A": 0.112}, "spins_of_the_dangling_bonds": ["from a start with parallel spins, and in our DFT code's spheres, the 5 atoms with dangling bonds on C's joining face keep 0.15 to 0.64 µB, of both signs, when it's bare, and 0.01 to 0.32 µB in the joined cell", "spin on the dangling bonds of its joining face lowers C's bare slab by 0.17 J/m², once it's relaxed again", "starting the dangling bonds with spin lowers the joined cell by 0.27 J/m², once it's relaxed again"], "notes_on_the_results": {"warnings": ["Alone, the slab of C has states deep in its gap, as a face that isn't fully reconstructed does. Its bare levels, the dipole and the work may therefore be far from a real surface's, and so may the line-up where the crystals hardly bond.", "Alone, the slab of AlAs has states deep in its gap, as a face that isn't fully reconstructed does. Its bare levels, the dipole and the work may therefore be far from a real surface's, and so may the line-up where the crystals hardly bond.", "The dangling bonds' spins were started only in the collinear ways that the method names, on structures that were found without them. r²SCAN often favours magnetism too much, and the real face may have none.", "The bare face of C has an atom with only two neighbours. Such an atom's two spins can lie parallel or paired at nearly the same energy, with quite different levels."], "why_null": "Values of bare_ionisation_energy_eV, bare_electron_affinity_eV, work_of_separation_J_per_m2, interface_dipole_eV and other_endings that aren't known to be sound are left out."}, "run_times": ["structure search with the learned potential PET-MAD and D3 (118 atoms): 493 s on 16 vCPUs (AMD EPYC).", "r²SCAN+rVV10 potentials and edges of a bulk crystal in our DFT code, 2 runs (2 atoms): 4 to 7 s each on 16 vCPUs (AMD EPYC).", "HSE06 band edges of a bulk crystal in our DFT code, 2 runs (2 atoms): 4 to 6 s each on 16 vCPUs (AMD EPYC).", "r²SCAN+rVV10 relaxation of a slab in our DFT code, 5 runs (28 to 118 atoms): 29 to 922 s each on 16 vCPUs (AMD EPYC, Intel Xeon).", "r²SCAN+rVV10 single point of a slab in our DFT code, 5 runs (28 to 118 atoms): 14 to 71 s each on 16 vCPUs (AMD EPYC, Intel Xeon).", "r²SCAN+rVV10 single point of a slab, from further starts of its spins, in our DFT code, 8 runs (90 to 118 atoms): 42 to 394 s each on 16 vCPUs (AMD EPYC, Intel Xeon).", "r²SCAN+rVV10 relaxation of a slab, from further starts of its spins, in our DFT code, 7 runs (90 to 118 atoms): 339 to 3,944 s each on 16 vCPUs (AMD EPYC, Intel Xeon).", "HSE06 band edges of C, at listed points and over the zone, in our DFT code (2 atoms): 6 s on 16 vCPUs (AMD EPYC).", "HSE06 band edges of AlAs, at listed points and over the zone, in our DFT code (2 atoms): 8 s on 16 vCPUs (AMD EPYC)."]}